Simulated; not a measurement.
{"property": "energy of slip along a plane", "host": "TiAl", "host_structure": "L1₀", "slip": "slip by 1/2[1 -1 0] on (1 1 1)", "condition": "+2% of biaxial strain", "series": ["The slip by 1/2[1 -1 0] on (1 1 1) in L1₀ TiAl, by biaxial strain"], "definition": "It's the generalised stacking-fault energy: the excess over the perfect crystal, for each unit of area, as the crystal above a plane slips on that below. Its highest value is the unstable fault energy, and isn't a dislocation's Peierls barrier. On the straight path the atoms and the cell relax only along the normal. Its second half mirrors its first. On the free path they also relax sideways, at right angles to the vector. No atom relaxes along the vector, and the plane keeps its smallest cell, so a lower route may exist. The strain lies in the fault's plane, and the crystal is free along the normal.", "method": "r²SCAN, with plane waves and PAW, in a leaning periodic cell of 20 atoms with no vacuum, and one slip plane in its 23 Å. The learned potential PET-MAD mapped 121 shifts, up to 1.0 Å to either side of the straight path, in the unstrained neutral crystal. Its lowest route gave the free path's starts. The plane waves faded out smoothly about a cutoff of 360 eV, with Gaussian smearing of 0.2 eV, and energies are taken to zero width. It was relaxed on 12×7×1 k-points, and its energy is on 20×11×2 (generalised). The DFT code's search for lower electronic states ran on each final structure, and included magnetic ones. PBEsol, RPBE and LDA repeated the highest points as single points on r²SCAN's structures, at 330, 330 and 330 eV. The structures were scaled by 0.994 for PBEsol, 1.012 for RPBE and 0.984 for LDA, which brings the pure host to that functional's own volume. There is no spin–orbit coupling, and no vibration or temperature. Neighbours are listed out to 3.43 Å, or to 1.22 times the nearest one's distance if that is more.", "known_errors": "The energy of slip hasn't been checked against measurements. Cells half as long again moved six curves' tops by 0.3% on average. A search on a wider grid, with about four times the points, found no lower unbroken path for any of 20 curves drawn at random. The effect of strain or of carriers hasn't been checked against measurements.", "doubts": ["Some of these results are doubtful; see the notes after them."], "geometry_r2SCAN": {"vector_in_the_printed_cells_ang": [-2.868, 0.0, 0.0], "its_length_ang": 2.868, "gap_between_the_atomic_planes_ang": 2.294}, "straight_path": {"highest_energy_mJ_per_m2": {"r2SCAN": 1007, "PBEsol": 935, "RPBE": 855, "LDA": 969}, "agreement": "The methods agree on the sign. They span 152, or 16% of their mean size.", "its_share_of_the_vector": 0.5, "steepest_slope_r2SCAN_GPa": 11.82, "curve_r2SCAN": {"share_of_the_vector": [0.1, 0.2, 0.3, 0.4, 0.5], "energy_mJ_per_m2": [116, 405, 728, 938, 1007], "restoring_stress_GPa": [7.63, 11.51, 9.7, 4.86, 0.0], "expansion_along_the_normal_ang": [0.03, 0.09, 0.17, 0.23, 0.26], "shortest_distance_across_the_plane_ang": ["Al–Ti 2.74", "Ti–Al 2.70", "Al–Ti 2.71", "Ti–Al 2.73", "Ti–Al 2.74"]}, "at_the_highest_point_r2SCAN": {"on_the_coarser_mesh_mJ_per_m2": 995, "nearest_inequivalent_atoms": [{"element": "Ti", "height_ang": -3.55, "neighbours_ang": "1 Ti at 2.802, 1 Ti at 2.822, 2 Al at 2.825, 2 Al at 2.850, 2 Ti at 2.869, 4 Al at 2.899", "bader_charge_e": 0.75}, {"element": "Al", "height_ang": -3.54, "neighbours_ang": "1 Al at 2.767, 1 Al at 2.818, 2 Ti at 2.854, 2 Ti at 2.860, 2 Al at 2.869, 4 Ti at 2.899", "bader_charge_e": -0.71}, {"element": "Al", "height_ang": -1.29, "neighbours_ang": "1 Ti at 2.735, 1 Al at 2.767, 2 Ti at 2.825, 2 Al at 2.869, 4 Ti at 2.900, 2 Al at 3.407", "bader_charge_e": -0.82}, {"element": "Ti", "height_ang": -1.24, "neighbours_ang": "1 Al at 2.735, 1 Ti at 2.822, 2 Al at 2.854, 2 Ti at 2.869, 4 Al at 2.900, 2 Ti at 3.329", "bader_charge_e": 0.79}, {"element": "Ti", "height_ang": 1.29, "neighbours_ang": "1 Al at 2.735, 1 Ti at 2.822, 2 Al at 2.854, 2 Ti at 2.869, 4 Al at 2.900, 2 Ti at 3.329", "bader_charge_e": 0.79}, {"element": "Al", "height_ang": 3.59, "neighbours_ang": "1 Al at 2.767, 1 Al at 2.818, 2 Ti at 2.854, 2 Ti at 2.860, 2 Al at 2.869, 4 Ti at 2.899", "bader_charge_e": -0.71}], "cell_ang": [[2.869, 0.0, 0.0], [0.0, 5.04, 0.0], [-1.434, -1.059, 23.197]], "atoms_ang": ["Ti 0.000 3.414 1.018", "Al 1.434 0.895 1.018", "Ti 0.000 1.797 3.312", "Al 1.434 4.317 3.312", "Ti 0.000 0.179 5.605", "Al 1.434 2.699 5.601", "Ti 0.000 3.601 7.893", "Al 1.434 1.081 7.908", "Ti 0.000 1.983 10.205", "Al 1.434 4.503 10.153", "Ti 1.434 0.365 12.735", "Al 0.000 2.885 12.787", "Ti 1.434 3.787 15.047", "Al 0.000 1.267 15.031", "Ti 1.434 2.169 17.335", "Al 0.000 -0.350 17.339", "Ti 1.434 0.552 19.628", "Al 0.000 3.072 19.628", "Ti 1.434 3.974 21.922", "Al 0.000 1.454 21.922"]}}, "free_path": {"highest_energy_mJ_per_m2": {"r2SCAN": 561, "PBEsol": 486, "RPBE": 467, "LDA": 501}, "agreement": "The methods agree on the sign. They span 94, or 19% of their mean size.", "its_share_of_the_vector": 0.68, "curve_r2SCAN": {"share_of_the_vector": [0.1, 0.2, 0.3, 0.4, 0.5, 0.6, 0.68, 0.7, 0.8, 0.9], "energy_mJ_per_m2": [112, 360, 556, 459, 345, 459, 561, 556, 360, 112], "restoring_stress_GPa": [7.16, 8.84, 2.73, -6.24, 0.0, 6.24, 0.32, -2.73, -8.84, -7.16], "expansion_along_the_normal_ang": [0.02, 0.06, 0.06, 0.0, -0.02, 0.0, 0.04, 0.06, 0.06, 0.02], "move_to_the_side_ang": [-0.05, -0.22, -0.52, -0.9, -1.0, -0.9, -0.63, -0.52, -0.22, -0.05], "shortest_distance_across_the_plane_ang": ["Ti–Al 2.76", "Al–Ti 2.75", "Al–Al 2.77", "Ti–Ti 2.67", "Ti–Ti 2.76", "Ti–Ti 2.67", "Ti–Ti 2.74", "Al–Al 2.77", "Al–Ti 2.75", "Ti–Al 2.76"]}, "at_the_highest_point_r2SCAN": {"on_the_coarser_mesh_mJ_per_m2": 551, "nearest_inequivalent_atoms": [{"element": "Ti", "height_ang": -3.46, "neighbours_ang": "1 Ti at 2.789, 1 Ti at 2.806, 2 Al at 2.846, 2 Al at 2.868, 2 Ti at 2.869, 2 Al at 2.891, 2 Al at 2.908", "bader_charge_e": 0.75}, {"element": "Al", "height_ang": 1.16, "neighbours_ang": "1 Al at 2.743, 1 Al at 2.792, 5 Ti at 2.848, 2 Al at 2.869, 2 Ti at 2.950, 1 Al at 3.238", "bader_charge_e": -0.76}, {"element": "Ti", "height_ang": 1.18, "neighbours_ang": "1 Ti at 2.737, 1 Ti at 2.789, 2 Al at 2.837, 3 Al at 2.850, 2 Ti at 2.869, 2 Al at 2.950, 1 Ti at 3.233", "bader_charge_e": 0.71}, {"element": "Ti", "height_ang": 3.44, "neighbours_ang": "1 Ti at 2.789, 1 Ti at 2.807, 2 Al at 2.846, 2 Al at 2.868, 2 Ti at 2.869, 2 Al at 2.891, 2 Al at 2.908", "bader_charge_e": 0.75}, {"element": "Al", "height_ang": 3.47, "neighbours_ang": "2 Al at 2.792, 2 Ti at 2.837, 2 Ti at 2.844, 2 Al at 2.869, 2 Ti at 2.891, 2 Ti at 2.908", "bader_charge_e": -0.72}], "cell_ang": [[2.869, 0.0, 0.0], [0.0, 5.04, 0.0], [0.918, -0.426, 22.98]], "atoms_ang": ["Ti 2.869 3.395 1.130", "Al 1.434 0.874 1.126", "Ti 2.869 1.769 3.419", "Al 1.434 4.293 3.423", "Ti 2.869 0.154 5.714", "Al 1.434 2.680 5.714", "Ti 2.869 3.598 8.022", "Al 1.434 1.069 7.993", "Ti 2.869 1.954 10.275", "Al 1.434 4.531 10.297", "Ti 0.918 0.989 12.666", "Al 2.352 3.451 12.645", "Ti 0.918 4.384 14.919", "Al 2.352 1.874 14.948", "Ti 0.918 2.788 17.228", "Al 2.352 0.262 17.227", "Ti 0.918 1.173 19.523", "Al 2.352 3.688 19.519", "Ti 0.918 4.587 21.812", "Al 2.352 2.068 21.815"]}}, "perfect_crystal_r2SCAN": {"space_group": "P4/mmm (123)", "unstrained_cell_to_which_the_indices_refer": {"a_ang": 3.977, "b_ang": 3.977, "c_ang": 4.062, "alpha": 90.0, "beta": 90.0, "gamma": 90.0}, "bulk_modulus_at_fixed_shape_and_sites_GPa": 121, "stress_xx_yy_zz_GPa_tension_positive": [4.9, 5.6, 0.0], "atoms": [{"element": "Ti", "neighbours_ang": "2 Ti at 2.807, 4 Al at 2.852, 2 Ti at 2.869, 4 Al at 2.899", "bader_charge_e": 0.76}, {"element": "Al", "neighbours_ang": "2 Al at 2.807, 4 Ti at 2.852, 2 Al at 2.869, 4 Ti at 2.899", "bader_charge_e": -0.76}]}, "notes_on_the_results": {"doubts": ["For 16 of the structures r²SCAN's search found a state with moments on most atoms of an element, of up to 0.9 μB, and up to 6.2 meV an atom lower. The host isn't a magnet, so that was taken as the functional's error, and the state without spin is given.", "The free path has a cusp or a jump between two of its points, so its true top may lie between them."]}, "run_times": ["r²SCAN relaxation of the perfect crystal, in the DFT code (2 atoms): 26 s on 8 vCPUs (AMD EPYC).", "a search of paths of slip on the learned potential PET-MAD (12 atoms): 27 s on 16 vCPUs (AMD EPYC).", "r²SCAN single points of the perfect crystal, in the DFT code (20 atoms): 2,075 s on 8 vCPUs (Intel Xeon).", "r²SCAN relaxations and single points along a slip, in the DFT code, 3 runs (20 atoms): 1,770 to 9,167 s each on 16 vCPUs (AMD EPYC 9755, Intel Xeon 6975P-C).", "r²SCAN relaxations and single points along a slip, in the DFT code (20 atoms): 720 s on one H100.", "PBEsol search for the perfect crystal's volume, in the DFT code (2 atoms): 9 s on 8 vCPUs (AMD EPYC).", "PBEsol single points on r²SCAN's structures, in the DFT code (20 atoms): 180 s on 16 vCPUs (AMD EPYC 9755).", "RPBE search for the perfect crystal's volume, in the DFT code (2 atoms): 12 s on 8 vCPUs (AMD EPYC).", "RPBE single points on r²SCAN's structures, in the DFT code (20 atoms): 328 s on 16 vCPUs (Intel Xeon 6975P-C).", "LDA search for the perfect crystal's volume, in the DFT code (2 atoms): 6 s on 8 vCPUs (AMD EPYC).", "LDA single points on r²SCAN's structures, in the DFT code (20 atoms): 171 s on 16 vCPUs (AMD EPYC 9755)."]}